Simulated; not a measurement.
{"series": "Defects between the sites in monoclinic HfO2, at the charge +3", "what_changes": "the guest", "about": "These values are gathered from the members' own records, and the series may have further members that aren't given here. A pair of members is compared in the methods that have both. The methods disagree on it if two put it in opposite orders, each by more than any stated margin, and it's otherwise too close to tell if one is within that margin. Signs are counted likewise. A percentage is null where the mean size is within the margin. Agreement between methods doesn't show that they're right.", "quantities": [{"quantity": "the relaxation volume with the Fermi level tied to the conduction band's edge, in Å³", "methods_and_checks": ["Plane-wave PAW DFT, from supercells' stresses, with each method on its own lattice. Against measurements, and as a share of their mean size, HSE06 missed the volumes of 12 dopants in Si, Ge, GaAs and diamond by 20% on average, the pressure shifts of 16 levels in Si, Ge, GaAs and InP by 19%, and the traceless dipoles of 6 defects in Si and diamond by 26%, with every clear sign right. Most of those levels' shifts are largely the band's own. No other host was checked, and so no oxide or nitride."], "members": [{"member": "an interstitial Ag", "HSE06": 12.9, "DD-r²SCAN": 15.1, "r²SCAN": 14.8}, {"member": "an interstitial Au", "HSE06": 14.7, "DD-r²SCAN": 17.0, "r²SCAN": 16.8}, {"member": "an interstitial B", "HSE06": 7.2, "DD-r²SCAN": 8.6, "r²SCAN": 8.2}, {"member": "an interstitial Co", "HSE06": 7.7, "DD-r²SCAN": 9.9, "r²SCAN": 9.2}, {"member": "an interstitial Fe", "HSE06": 8.0, "DD-r²SCAN": 9.9, "r²SCAN": 9.4}, {"member": "an interstitial Hf", "HSE06": 18.9, "DD-r²SCAN": 21.4, "r²SCAN": 20.7, "HSEsol": 21.5}, {"member": "an interstitial N", "HSE06": 8.5, "DD-r²SCAN": 9.8, "r²SCAN": 9.3}, {"member": "an interstitial Ti", "HSE06": 9.1, "DD-r²SCAN": 10.7, "r²SCAN": 10.4}], "agreement": {"margin": 0.7, "all methods": {"on_each_member's_sign": {"agree": 8, "disagree": 0}, "on_each_pair's_order": {"agree": 23, "disagree": 0, "too_close_to_tell": 5}}, "DD-r²SCAN against HSE06": {"on_each_member's_sign": {"agree": 8, "disagree": 0}, "on_each_pair's_order": {"agree": 23, "disagree": 0, "too_close_to_tell": 5}, "mean_difference": 1.93, "mean_absolute_difference_as_percent_of_the_mean_size": 17.7, "mean_absolute_difference_in_changes_between_members_as_percent_of_their_mean_size": 11.3}, "r²SCAN against HSE06": {"on_each_member's_sign": {"agree": 8, "disagree": 0}, "on_each_pair's_order": {"agree": 23, "disagree": 0, "too_close_to_tell": 5}, "mean_difference": 1.48, "mean_absolute_difference_as_percent_of_the_mean_size": 13.6, "mean_absolute_difference_in_changes_between_members_as_percent_of_their_mean_size": 11.5}}}]}